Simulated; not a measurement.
{"material": "Fmmm Rb₂P₃(011) on P4/nmm Bi₂OS₂(001)", "family": "junctions of semiconductors and insulators", "design": {"substrate": "Bi2OS2", "film": "Rb2P3", "fit": 1}, "method": "One abrupt interface between two stoichiometric slabs in vacuum, at 0 K, with the film strained to the substrate. Indices are on the axes of each space group's standard setting. Each crystal was relaxed beforehand in r²SCAN+rVV10 in VASP. The learned potential PET-MAD ranked its faces and endings, and with D3 chose the arrangement, and but for magnetic metals and some other magnets set the film's thinning and inner displacements and each slab's far face, which DFT holds as they are. r²SCAN+rVV10 in our DFT code (PAW, 480 eV, dipole correction) relaxed up to 6 Å on each side of the interface, and the same atoms of each slab alone, for up to three pairs of endings. The values are those of the pair with the highest work of separation less the cost of its two cuts, which is the potential's less what the bare slabs gain in DFT. Band edges are those of the unstrained bulk crystals in HSE06, plus any spin–orbit shift, lined up by the atoms' potentials in each slab's middle, and followed to the interface along any field there. The spin–orbit shifts of Bi₂OS₂ are HSE06's own, on that build. They're how far the whole zone's edges move, against the mean potential, when the coupling is turned on. The spin–orbit shifts of Rb₂P₃ are from r²SCAN in VASP.", "check_against_measurements": {"summary": "The valence offsets were compared with published measurements on 103 pairs, whatever face was measured, and the conduction offsets on 40, many of them derived from measured gaps. They were 0.91 and 0.93 eV off (root mean square). Half of the valence offsets were within 0.38 eV, but 19 missed by over 1 eV, and the worst by 3.9 eV. Sorted afterwards, those with a face that is said to be made neutral by a partly filled plane, or with a warning of a field, did no better than predicting no change, and those with a gap of over 6 eV were about 1.2 eV off. The work and the dipole are unchecked. About a fifth of the library was added after this comparison: most of its magnets, ordered alloys and semimetals, every crystal of over 24 atoms, and those with Pr, Nd or a noble gas.", "properties": {"valence offset": {"bar": "missed, with a mean error in a change of 0.92 eV, against a bar of 0.35 and 1.76 for predicting no change", "least_change_taken_as_resolved": "0.95 eV"}, "conduction offset": {"bar": "missed, with a mean error in a change of 0.70 eV, against a bar of 0.35 and 1.42 for predicting no change", "least_change_taken_as_resolved": "0.95 eV"}}}, "warnings": ["Nothing tests how far the two crystals would react in time, or whether this interface could be grown. Other faces, endings or oxygen contents can give very different values."], "caution": "Some of these results are doubtful; see the notes after them.", "substrate": {"formula": "Bi2OS2", "space_group": "P4/nmm", "lattice_lengths_A": [3.951, 3.951, 13.92], "face": "(001)", "cells_in_the_ending": 1, "outer_planes_before_relaxing": "S, Bi at 0.4 Å, S at 2.9 Å", "on_the_relaxed_bare_face": "each element's outermost atom lies at a depth of 0.0 Å for S, 0.3 Å for Bi and 5.4 Å for O", "hse06_gap_eV": 0.66, "r2scan_rvv10_gap_without_spin_orbit_coupling_eV": 1.16, "spin_orbit_coupling_included": true, "bare_ionisation_energy_eV": 5.42, "bare_electron_affinity_eV": 4.76}, "film": {"formula": "Rb2P3", "space_group": "Fmmm", "lattice_lengths_A": [8.96, 9.588, 14.57], "face": "(011)", "cells_in_the_ending": 1, "outer_planes_before_relaxing": "Rb, P at 0.6 Å, P₂ at 1.2 Å, Rb₂ at 1.7 Å", "on_the_relaxed_bare_face": "each element's outermost atom lies at a depth of 0.0 Å for Rb and 0.7 Å for P", "note": "The lattice lengths are the unstrained crystal's, and the bare levels the strained film's.", "hse06_gap_eV": 1.36, "r2scan_rvv10_gap_without_spin_orbit_coupling_eV": 0.94, "spin_orbit_coupling_included": true, "bare_ionisation_energy_eV": 2.51, "bare_electron_affinity_eV": 1.16}, "fit": "1 cell of Rb₂P₃(011) on 5 of Bi₂OS₂(001), with [100] along [120], in 78.0 Å² and 160 atoms; the film is strained by +1.3% and −1.4% in the plane and +0.2% along its normal", "values": {"valence_offset_eV": null, "conduction_offset_eV": null, "work_of_separation_J_per_m2": 0.35, "shortest_distance_across_A": 3.14, "interface_dipole_eV": null, "alignment": null}, "standard_errors": {"valence_offset_eV": null, "conduction_offset_eV": null, "interface_dipole_eV": null}, "definitions": {"valence_offset_eV": "The film's valence edge less the substrate's.", "conduction_offset_eV": "The film's conduction edge less the substrate's.", "work_of_separation_J_per_m2": "The energy to part the interface into two relaxed slabs, with the film still strained.", "shortest_distance_across_A": "The shortest distance between an atom of the substrate and one of the film.", "interface_dipole_eV": "How far joining raises the film's levels against the substrate's, from where a common vacuum level puts them.", "standard_errors": "Rough allowances for tied endings, a field in a slab, charge in r²SCAN's bands or a semimetal's gap on the k-mesh. They aren't statistical, and leave out the method's own error."}, "search": ["the learned potential PET-MAD, with D3's dispersion, relaxed 32 placings of 2 pairs of endings, and has a work of separation of 0.41 J/m² for this one", "Bi₂OS₂ ends, before relaxing and in one cell of its face, in S, Bi at 0.4 Å, S at 2.9 Å", "Rb₂P₃ ends, before relaxing and in one cell of its face, in Rb, P at 0.6 Å, P₂ at 1.2 Å, Rb₂ at 1.7 Å"], "other_endings": null, "bonding": "shortest distance across 3.14 Å (P–Bi, the film's atom first); contacts within 1.17 times their covalent radii and 0.7 Å of both atoms' shortest: Rb–S 3.8 per nm² at 3.25–3.67 Å, Rb–Bi 2.6 per nm² at 3.62–3.72 Å", "structure": {"cell_A": [[3.951, 7.902, 0.0], [-7.902, 3.951, 0.0], [0.0, 0.0, 64.0]], "symbols": "S Bi S Bi O O Bi S Bi S S Bi S Bi O O Bi S Bi S S Bi S Bi O O Bi S Bi S S Bi S Bi O O Bi S Bi S S Bi S Bi O O Bi S Bi S S Bi S Bi O O Bi S Bi S S Bi S Bi O O Bi S Bi S S Bi S Bi O O Bi S Bi S S Bi S Bi O O Bi S Bi S S Bi S Bi O O Bi S Bi S Rb P P P Rb Rb P P P Rb Rb P P P Rb Rb P P P Rb Rb P P P Rb Rb P P P Rb Rb P P P Rb Rb P P P Rb Rb P P P Rb Rb P P P Rb Rb P P P Rb Rb P P P Rb", "substrate_atoms": 100, "positions_from_the_learned_potential_A": [[-3.95, 5.93, 6.59], [-1.98, 3.95, 6.94], [-1.97, 3.95, 9.42], [-3.95, 5.93, 10.76], [-3.95, 3.95, 12.01], [-1.98, 5.93, 12.01], [-1.98, 3.95, 13.27], [-3.95, 5.93, 14.62], [-3.95, 5.93, 17.12], [-1.98, 3.95, 17.48], [-3.95, 5.93, 20.46], [-1.98, 3.95, 20.82], [-1.98, 3.95, 23.32], [-3.95, 5.93, 24.68], [-3.95, 3.95, 25.93], [-1.98, 5.93, 25.93], [-1.98, 3.95, 27.19], [-3.95, 5.92, 28.56], [-3.95, 5.92, 31.03], [-1.99, 3.93, 31.42], [-3.95, 9.88, 6.59], [-1.98, 7.9, 6.94], [-1.97, 7.9, 9.42], [-3.95, 9.88, 10.76], [-3.95, 7.9, 12.01], [-1.98, 9.88, 12.01], [-1.98, 7.9, 13.27], [-3.95, 9.88, 14.62], [-3.95, 9.88, 17.12], [-1.98, 7.9, 17.48], [-3.95, 9.88, 20.46], [-1.98, 7.9, 20.82], [-1.98, 7.9, 23.32], [-3.95, 9.88, 24.68], [-3.95, 7.9, 25.93], [-1.98, 9.88, 25.93], [-1.98, 7.9, 27.19], [-3.93, 9.88, 28.55], [-3.96, 9.9, 31.02], [-2.02, 7.9, 31.49], [0.0, 1.98, 6.59], [-5.93, 3.95, 6.94], [-5.93, 3.95, 9.42], [0.0, 1.98, 10.76], [0.0, 0.0, 12.01], [-5.93, 5.93, 12.01], [-5.93, 3.95, 13.27], [0.0, 1.98, 14.62], [0.0, 1.98, 17.12], [-5.93, 3.95, 17.48], [0.0, 1.98, 20.46], [-5.93, 3.95, 20.82], [-5.93, 3.95, 23.32], [0.0, 1.98, 24.68], [0.0, 0.0, 25.93], [-5.93, 5.93, 25.93], [-5.93, 3.95, 27.19], [0.02, 1.97, 28.6], [0.0, 1.97, 31.12], [-5.91, 3.93, 31.63], [0.0, 5.93, 6.59], [1.97, 3.95, 6.94], [1.98, 3.95, 9.42], [-0.0, 5.93, 10.76], [0.0, 3.95, 12.01], [1.98, 5.93, 12.01], [1.98, 3.95, 13.27], [-0.0, 5.93, 14.62], [-0.0, 5.93, 17.12], [1.98, 3.95, 17.48], [-0.0, 5.93, 20.46], [1.98, 3.95, 20.82], [1.98, 3.95, 23.32], [-0.0, 5.93, 24.68], [0.0, 3.95, 25.93], [1.98, 5.93, 25.93], [1.98, 3.95, 27.19], [-0.0, 5.92, 28.54], [0.0, 5.84, 31.0], [-5.88, 7.91, 31.45], [-3.95, 1.98, 6.59], [1.97, 7.9, 6.94], [1.98, 7.9, 9.42], [-3.95, 1.98, 10.76], [0.0, 7.9, 12.01], [-1.98, 1.98, 12.01], [1.98, 7.9, 13.27], [-3.95, 1.98, 14.62], [-3.95, 1.98, 17.12], [1.98, 7.9, 17.48], [-3.95, 1.98, 20.46], [1.98, 7.9, 20.82], [1.98, 7.9, 23.32], [-3.95, 1.98, 24.68], [0.0, 7.9, 25.93], [-1.98, 1.98, 25.93], [1.98, 7.9, 27.19], [-0.02, 9.89, 28.51], [-3.93, 2.03, 30.96], [1.96, 7.89, 31.34], [-4.57, 5.27, 57.41], [3.07, 6.37, 56.59], [-7.13, 3.63, 56.03], [-4.83, 8.28, 56.01], [-2.22, 1.45, 55.32], [-0.11, 5.67, 55.32], [-3.09, 7.4, 55.11], [-5.39, 2.79, 55.1], [-1.55, 8.68, 54.32], [-6.1, 6.03, 53.69], [-4.35, 10.09, 53.15], [-1.16, 3.56, 52.71], [0.46, 4.82, 52.04], [-1.22, 1.51, 52.04], [-2.53, 6.71, 51.47], [-4.5, 2.76, 51.47], [-7.5, 4.65, 50.88], [-5.82, 7.96, 50.87], [-5.84, 5.89, 50.29], [1.36, 7.23, 49.71], [-0.89, 3.42, 49.22], [-1.59, 8.72, 48.64], [-3.89, 2.05, 48.05], [-1.61, 6.65, 48.05], [-6.89, 3.95, 47.46], [-4.91, 7.91, 47.46], [-0.01, 5.85, 46.87], [-2.28, 1.25, 46.86], [1.65, 7.09, 46.27], [-3.0, 4.48, 45.69], [-1.3, 8.57, 45.21], [-5.95, 5.96, 44.63], [-4.3, 7.2, 44.03], [-5.98, 3.9, 44.04], [0.6, 5.14, 43.45], [-1.37, 1.2, 43.44], [-4.37, 3.09, 42.85], [-2.7, 6.4, 42.85], [-2.71, 4.33, 42.26], [-3.42, 9.62, 41.68], [-5.67, 5.81, 41.19], [1.54, 7.16, 40.62], [-0.77, 0.49, 40.02], [1.51, 5.09, 40.02], [-3.76, 2.39, 39.43], [-1.79, 6.35, 39.43], [-4.78, 8.23, 38.83], [-7.08, 3.64, 38.81], [-3.18, 9.49, 38.16], [0.08, 2.98, 37.78], [1.78, 6.97, 37.21], [-2.92, 4.44, 36.65], [-1.27, 5.64, 36.03], [-2.91, 2.38, 36.11], [-4.23, 7.48, 35.03], [-6.1, 3.68, 35.15], [-1.24, 1.53, 35.08], [0.3, 4.82, 34.84], [0.35, 2.74, 34.42], [0.01, 7.95, 33.98]], "relaxed_positions_A": [[-3.95, 5.93, 6.59], [-1.98, 3.95, 6.94], [-1.97, 3.95, 9.42], [-3.95, 5.93, 10.76], [-3.95, 3.95, 12.01], [-1.98, 5.93, 12.01], [-1.98, 3.95, 13.27], [-3.95, 5.93, 14.62], [-3.95, 5.93, 17.12], [-1.98, 3.95, 17.48], [-3.95, 5.93, 20.46], [-1.98, 3.95, 20.82], [-1.98, 3.95, 23.32], [-3.95, 5.93, 24.68], [-3.95, 3.95, 25.93], [-1.98, 5.93, 25.93], [-1.98, 3.95, 27.19], [-3.94, 5.91, 28.54], [-3.96, 5.91, 31.02], [-2.03, 3.91, 31.41], [-3.95, 9.88, 6.59], [-1.98, 7.9, 6.94], [-1.97, 7.9, 9.42], [-3.95, 9.88, 10.76], [-3.95, 7.9, 12.01], [-1.98, 9.88, 12.01], [-1.98, 7.9, 13.27], [-3.95, 9.88, 14.62], [-3.95, 9.88, 17.12], [-1.98, 7.9, 17.48], [-3.95, 9.88, 20.46], [-1.98, 7.9, 20.82], [-1.98, 7.9, 23.32], [-3.95, 9.88, 24.68], [-3.95, 7.9, 25.93], [-1.98, 9.88, 25.93], [-1.98, 7.9, 27.19], [-3.92, 9.89, 28.53], [-3.97, 9.89, 31.0], [-2.04, 7.87, 31.44], [0.0, 1.98, 6.59], [-5.93, 3.95, 6.94], [-5.93, 3.95, 9.42], [0.0, 1.98, 10.76], [0.0, 0.0, 12.01], [-5.93, 5.93, 12.01], [-5.93, 3.95, 13.27], [0.0, 1.98, 14.62], [0.0, 1.98, 17.12], [-5.93, 3.95, 17.48], [0.0, 1.98, 20.46], [-5.93, 3.95, 20.82], [-5.93, 3.95, 23.32], [0.0, 1.98, 24.68], [0.0, 0.0, 25.93], [-5.93, 5.93, 25.93], [-5.93, 3.95, 27.19], [0.01, 1.97, 28.61], [-0.01, 1.99, 31.23], [-5.94, 3.9, 31.59], [0.0, 5.93, 6.59], [1.97, 3.95, 6.94], [1.98, 3.95, 9.42], [0.0, 5.93, 10.76], [0.0, 3.95, 12.01], [1.98, 5.93, 12.01], [1.98, 3.95, 13.27], [0.0, 5.93, 14.62], [0.0, 5.93, 17.12], [1.98, 3.95, 17.48], [0.0, 5.93, 20.46], [1.98, 3.95, 20.82], [1.98, 3.95, 23.32], [0.0, 5.93, 24.68], [0.0, 3.95, 25.93], [1.98, 5.93, 25.93], [1.98, 3.95, 27.19], [-0.01, 5.92, 28.55], [0.0, 5.83, 31.05], [-5.89, 7.89, 31.34], [-3.95, 1.98, 6.59], [1.97, 7.9, 6.94], [1.98, 7.9, 9.42], [-3.95, 1.98, 10.76], [0.0, 7.9, 12.01], [-1.98, 1.98, 12.01], [1.98, 7.9, 13.27], [-3.95, 1.98, 14.62], [-3.95, 1.98, 17.12], [1.98, 7.9, 17.48], [-3.95, 1.98, 20.46], [1.98, 7.9, 20.82], [1.98, 7.9, 23.32], [-3.95, 1.98, 24.68], [0.0, 7.9, 25.93], [-1.98, 1.98, 25.93], [1.98, 7.9, 27.19], [-0.03, 9.89, 28.5], [-3.92, 2.01, 30.95], [1.91, 7.85, 31.35], [-4.53, 5.26, 57.32], [3.11, 6.36, 56.5], [-7.1, 3.62, 55.94], [-4.79, 8.27, 55.92], [-2.18, 1.44, 55.23], [-0.07, 5.66, 55.23], [-3.05, 7.39, 55.02], [-5.35, 2.78, 55.02], [-1.51, 8.68, 54.23], [-6.07, 6.02, 53.6], [-4.31, 10.09, 53.06], [-1.12, 3.55, 52.62], [0.5, 4.81, 51.96], [-1.18, 1.5, 51.95], [-2.49, 6.7, 51.38], [-4.46, 2.76, 51.38], [-7.46, 4.65, 50.79], [-5.79, 7.95, 50.78], [-5.8, 5.88, 50.2], [1.4, 7.23, 49.62], [-0.85, 3.42, 49.13], [-1.55, 8.71, 48.55], [-3.85, 2.05, 47.96], [-1.58, 6.65, 47.96], [-6.85, 3.94, 47.37], [-4.87, 7.9, 47.37], [0.03, 5.84, 46.78], [-2.25, 1.24, 46.77], [1.69, 7.08, 46.19], [-2.97, 4.47, 45.6], [-1.27, 8.56, 45.12], [-5.92, 5.95, 44.54], [-4.27, 7.19, 43.94], [-5.94, 3.89, 43.95], [0.64, 5.13, 43.36], [-1.34, 1.19, 43.35], [-4.33, 3.08, 42.76], [-2.66, 6.39, 42.76], [-2.68, 4.32, 42.17], [-3.38, 9.61, 41.59], [-5.63, 5.8, 41.1], [1.57, 7.15, 40.53], [-0.73, 0.48, 39.93], [1.55, 5.08, 39.93], [-3.73, 2.38, 39.34], [-1.75, 6.34, 39.34], [-4.75, 8.22, 38.73], [-7.03, 3.64, 38.73], [-3.11, 9.47, 38.09], [0.08, 2.99, 37.63], [1.83, 6.97, 37.14], [-2.91, 4.46, 36.57], [-1.26, 5.66, 35.89], [-2.86, 2.38, 36.07], [-4.27, 7.46, 35.18], [-6.09, 3.73, 35.25], [-1.28, 1.55, 34.9], [0.3, 4.86, 34.62], [0.37, 2.74, 34.25], [-0.11, 8.04, 34.05]], "largest_force_eV_per_A": 0.044}, "notes_on_the_results": {"warnings": ["The slab of Rb₂P₃ carries a field. The values are less sure for that.", "The comparison with measurements had no search of the whole zone, and took every spin–orbit shift from r²SCAN, so it doesn't test how the edges of Bi₂OS₂ are found here."], "why_null": "Values of valence_offset_eV, conduction_offset_eV, interface_dipole_eV, alignment and other_endings that aren't known to be sound are left out."}, "run_times": ["structure search with the learned potential PET-MAD and D3 (160 atoms): 261 s on 16 vCPUs (Intel Xeon).", "r²SCAN+rVV10 potentials and edges of a bulk crystal in our DFT code, 2 runs (10 atoms): 5 to 9 s each on 16 vCPUs (AMD EPYC, Intel Xeon).", "HSE06 band edges of a bulk crystal in our DFT code, 2 runs (10 atoms): 9 to 11 s each on 16 vCPUs (AMD EPYC).", "r²SCAN+rVV10 relaxation of a slab in our DFT code, 5 runs (60 to 160 atoms): 46 to 668 s each on 16 vCPUs (AMD EPYC, Intel Xeon).", "r²SCAN+rVV10 single point of a slab in our DFT code, 2 runs (160 atoms): 238 to 468 s each on 60 vCPUs (Intel Xeon).", "r²SCAN+rVV10 single point of a slab in our DFT code, 3 runs (60 to 100 atoms): 88 to 133 s each on 16 vCPUs (Intel Xeon).", "HSE06 band edges of Bi₂OS₂, at listed points and over the zone, in our DFT code (10 atoms): 23 s on 16 vCPUs (Intel Xeon).", "HSE06 band edges of Bi₂OS₂ over the zone, without and with spin–orbit coupling, each started from r²SCAN, in our DFT code (10 atoms): 63 s on 16 vCPUs (Intel Xeon).", "HSE06 band edges of Rb₂P₃, at listed points and over the zone, in our DFT code (10 atoms): 16 s on 16 vCPUs (Intel Xeon)."]}